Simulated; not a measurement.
{"title": "Diffusion of Ag through W₂C, as an interstitial", "series": ["Ag in conducting carbides, between the sites", "Guests in W₂C, between the sites"], "method": "Plane-wave PAW DFT in our DFT code, in a neutral periodic cell of the ideal crystal, of fixed size, at 0 K, with no zero-point energy or spin–orbit coupling. The learned potential PET-OMat-S 1.0 proposed starting structures, and gives none of the values. r²SCAN relaxed them with quicker settings: a 2×2×2 k-mesh, a smearing of 0.2 eV, coarser grids, larger cores for a host's late metals, and plane waves that fade out around 390 eV. r²SCAN's energies are single points at those structures, on a 6×6×6 mesh (interpolated from a coarser one) with that cutoff at 450 eV and a search for lower electronic and magnetic states, and are extrapolated from a smearing of 0.1 eV to none. PBEsol, RPBE and optB86b-vdW gave single points on the coarse mesh, with spin only where r²SCAN has moments and with those structures stretched to each one's own lattice, and take r²SCAN's correction for the mesh. HSE06 did likewise at r²SCAN's lattice, for r²SCAN's lowest form and highest saddle alone, though a hybrid on so coarse a mesh is unreliable in a conductor.", "search": "The potential found 27 forms and tried 111 paths between them. r²SCAN then made 24 relaxations, screened the saddles that could matter by single points, and made 12 climbing-image elastic bands, from bent starts. No saddle's vibrations were calculated. The search lets the guest push out a host atom that stays near, but adds no other defect to the ideal crystal. This is diffusion through the perfect lattice, while in a real film grain boundaries are often much faster.", "definitions": "The migration barrier is the highest saddle of the lowest path found on which the guest can travel without end, over the defect's lowest form. The highest saddle over the guest's own element is the solution energy plus the barrier. The guest comes from face-centred cubic Ag. The host's formation energy takes its carbon from diamond. A relaxation volume is by how much the defect would swell the crystal at a fixed shape (which the bulk modulus also assumes), and directions are on the conventional cell's three axes.", "known_errors": "Interstitials' barriers in compounds haven't been checked against measurements. In tests, a final mesh 1.6 times as dense moved 9 barriers by 0.01 eV on average (0.4% of their size, and 0.03 eV at most), and 21 vacancies' formation energies by 0.03 eV on average (1.4% of their size, and 0.13 eV at most). Cells of twice the size moved 14 barriers by 0.09 eV on average (3.0% of their size, and 0.39 eV at most), and 12 vacancies' formation energies by 0.07 eV on average (2.3% of their size, and 0.29 eV at most). VASP in our DFT code's place moved 7 barriers by 0.01 eV on average (0.3% of their size, and 0.02 eV at most), and 4 vacancies' formation energies by 0.01 eV on average (0.3% of their size, and 0.02 eV at most). The search can miss a lower path or form. Of 53 routes that a test searched again, twice as hard and with other potentials, 4 ended with a saddle or a resting form over 0.1 eV lower, and 2 with one that much higher, by up to 23% of the barrier. ", "host": {"name": "W₂C", "structure": "ε-Fe₂N type, a hexagonal metal with half its octahedral holes filled", "space_group": "P-31m (162)", "r²SCAN lattice constants, Å": [5.226, 5.226, 4.745], "r²SCAN bulk modulus, GPa": 352, "supercell": "108 sites, at least 11.48 Å from their images", "formation energy, eV per atom": {"r²SCAN": -0.03, "PBEsol": -0.08, "RPBE": -0.05, "optB86b-vdW": -0.07}, "r²SCAN mean Bader charges, e": {"W": 0.89, "C": -1.78}, "r²SCAN chemical potentials, in eV from the pure elements'": {"W-rich": {"W": 0.0, "C": -0.08}, "C-rich": {"W": -0.04, "C": 0.0}}}, "values": {"migration barrier, eV": {"r²SCAN": 1.56, "PBEsol": 1.57, "RPBE": 1.44, "optB86b-vdW": 1.55, "HSE06": 1.51}, "solution energy, eV": {"r²SCAN": 6.11, "PBEsol": 5.95, "RPBE": 6.16, "optB86b-vdW": 5.79}, "highest saddle over the guest's own element, eV": {"r²SCAN": 7.67, "PBEsol": 7.52, "RPBE": 7.61, "optB86b-vdW": 7.33}, "directions": "That barrier is for travel within the (0 0 1) plane or any equivalent.", "migration barrier in all three dimensions (an upper bound), eV": {"r²SCAN": 3.4, "PBEsol": 3.56, "RPBE": 3.23, "optB86b-vdW": 3.5}, "agreement": "r²SCAN, PBEsol, RPBE and optB86b-vdW put the migration barrier from 1.44 to 1.57 eV, a spread of 8% of r²SCAN's value."}, "rates": {"about": "Each is log₁₀ of a rate in s⁻¹, as ν exp(−E/kT) with that functional's energy. ν is 2.5 THz, the frequency in a sine-shaped well of the limiting hop's r²SCAN height, length and mass. That leaves out the entropy and the number of equivalent hops, which can add two or more decades, and an error of 0.1 eV is 0.75 decades at 400 °C.", "one interstitial's passages over the highest saddle": {"100 °C": {"r²SCAN": -8.7, "PBEsol": -8.8, "RPBE": -7.1, "optB86b-vdW": -8.5}, "400 °C": {"r²SCAN": 0.7, "PBEsol": 0.6, "RPBE": 1.6, "optB86b-vdW": 0.8}, "800 °C": {"r²SCAN": 5.1, "PBEsol": 5.0, "RPBE": 5.6, "optB86b-vdW": 5.1}}}, "the lowest form, in r²SCAN": {"form": "The guest lies off the sites, 2.11 Å from the nearest.", "guest's nearest atoms' distances, Å": {"C": [2.3, 2.3], "W": [2.53, 2.53, 2.54, 2.54, 2.54, 2.54]}, "guest's Bader charge, e": -0.18, "guest's Bader volume, Å³": 13.4, "guest's moment, μB": 0.0, "relaxation volume, Å³": 15.5, "atoms around the guest (x y z from it, Å)": "C 0.00 0.00 2.30; C 0.00 0.00 -2.30; W -2.08 0.00 1.44; W 1.04 -1.80 1.44; W 1.04 1.80 1.44; W -1.04 -1.80 -1.44; W 2.08 0.00 -1.44; W -1.04 1.81 -1.44; C 0.00 -2.99 0.00; C -2.59 -1.49 0.00; C 2.59 -1.49 0.00; C -2.59 1.49 0.00; C 2.59 1.49 0.00; C 0.00 2.99 0.00"}, "the highest saddle, in r²SCAN": {"on a hop in which": "an atom of W moves 0.67 Å and the guest moves 0.65 Å", "guest's nearest atoms' distances, Å": {"C": [2.41, 2.55, 2.87, 2.88, 2.91], "W": [2.42, 2.43, 2.55, 2.55, 2.85, 2.86, 2.86, 3.07]}, "guest's Bader charge, e": -0.37, "guest's Bader volume, Å³": 14.2, "guest's moment, μB": 0.0, "relaxation volume, Å³": 17.9, "atoms around the guest (x y z from it, Å)": "C -0.86 -0.63 -2.16; W -0.33 1.62 -1.77; W 1.18 -1.02 1.86; C -0.88 2.39 0.16; W -1.77 0.96 1.57; W 0.06 -2.36 -0.97; W -2.60 -0.68 -0.97; W 0.86 2.31 1.44; W 2.64 -0.65 -0.90; C 1.80 -2.22 0.24; C -0.81 -0.69 2.68; C 1.72 0.90 -2.16; W -1.65 -2.15 1.45; C 1.79 0.81 2.68; W 0.91 -0.70 -3.24"}, "path": {"about": "Energies here are r²SCAN's with the quicker settings, over form A, which is the lowest with the final ones. These hops can be repeated without end, and each round advances the guest by 2.61 Å along [0 1 0] on average.", "forms": {"A": {"energy, eV": 0.0, "form": "The guest lies off the sites, 2.11 Å from the nearest."}, "B": {"energy, eV": 1.47, "form": "The guest lies off the sites, 1.61 Å from the nearest. Empty or shared sites: W (1.6 Å from the guest), W (1.6 Å from the guest). An atom of W (2.4 Å from the guest) lies off the sites, 2.1 Å from an atom of C. An atom of W (2.4 Å from the guest) lies off the sites, 2.11 Å from an atom of C."}, "C": {"energy, eV": 1.56, "form": "The guest lies off the sites, 1.02 Å from the nearest. Empty or shared site: W (1.0 Å from the guest). An atom of W (2.4 Å from the guest) lies off the sites, 2.18 Å from an atom of C."}}, "hops": [{"from": "B", "to": "C", "in which": "an atom of W moves 0.67 Å and the guest moves 0.65 Å", "top, eV": 1.63}, {"from": "C", "to": "B", "in which": "the guest moves 1.03 Å", "top, eV": 1.63}, {"from": "B", "to": "B", "in which": "the guest moves 1.45 Å", "top, eV": 1.54}]}, "run_times": ["r²SCAN relaxation of the perfect supercell, in our DFT code (108 atoms): 67 s on 16 vCPUs (AMD EPYC).", "r²SCAN single points at the full cutoff, on the fine mesh with a search for lower electronic states, and on the coarse mesh, in our DFT code, 6 runs (108 to 109 atoms): 324 to 664 s each on 32 vCPUs (AMD EPYC).", "single points in PBEsol, RPBE, optB86b-vdW, in our DFT code, 2 runs (108 to 109 atoms): 104 to 1,288 s each on 8 vCPUs (AMD EPYC, Intel Xeon).", "relaxations of a reference crystal or molecule in each functional, in our DFT code, 8 runs (1 to 9 atoms): 5 to 50 s each on 8 vCPUs (AMD EPYC, Intel Xeon).", "a search for forms and paths with the learned potential PET-OMat-S 1.0, which only proposes structures (109 atoms): 1,387 s on 8 vCPUs (AMD EPYC).", "a stretch of the search for the lowest path, which is many r²SCAN relaxations and elastic bands, in our DFT code, 3 runs (109 atoms): 2,461 to 3,124 s each on 16 vCPUs (AMD EPYC, Intel Xeon).", "single points in HSE06, in our DFT code (109 atoms): 50 s on one H100."]}